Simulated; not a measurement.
{"property": "local vibrational modes of a defect", "host": "wurtzite AlN", "formula": "AlN", "defect": "B on a site of Al paired with O on a site of N", "symbol": "B_Al–O_N", "charge": "+1", "space_group_of_the_host": "P6_3mc", "series": ["Local modes of B on a site of Al paired with another defect, in wurtzite AlN", "Local modes of B_Al–O_N in wurtzite AlN, by charge", "Local modes of B_Al–O_N(+1) across hosts"], "method": "Every value is calculated by DFT, and not measured, in the plane-wave PAW program VASP 6.6.1, and is in the meta-GGA r²SCAN unless it's under another method's name. The cell has 72 sites, on the lattice of r²SCAN in our DFT code, with one mean-value k-point, a cutoff of 500 eV and the PAW files Al, B_GW, N_GW_new and O_GW_new. Its charge has a uniform background, and its forces no correction for that. Each run began with a rough one in PBEsol, from neutral atoms, whose mismatch in charge can set off a BRMIX warning there. The form and spin that it starts from were the lowest at this charge in HSE06, in a search of many sites, shapes and spins in our DFT code, on an earlier build, in which this charge is stable for some Fermi levels. That leaves out states whose carrier spreads into the host's bands. Such a search misses a lower form in about 4% of cases. r²SCAN relaxed that start, and moved each light atom (B#1 and O#2) by ±0.02 Å along three axes. The other force constants began as the perfect supercell's in r²SCAN, with guessed springs for new bonds. Those that a local mode needs were then calculated, by further moves along it, until at least 95% of it lay along calculated moves. That analysis is by our own code. To compare methods, the screened hybrid HSE06 and the GGAs PBEsol and RPBE were each set to relax the defect in that cell, and to move it there along the highest of those modes, up to three (only the highest of a degenerate set), allowing for a small change in their shape. As a check, r²SCAN did the same in a larger cell, of 160 sites. All keep that one lattice. Each method's own would change its values. There is no dispersion term, spin–orbit coupling, temperature or zero-point expansion of the lattice.", "lab_check": "For modes of heavier atoms, r²SCAN passed a check against 45 measured lines in semiconductors, with none in an oxide. It found no mode for one. Its harmonic values of the rest were 2.0% off on average and 9% at worst, and its changes between defects in one host were 8% off, with the right sign in 269 of the 270 that were over 3%. HSE06 was about 2% off, and PBEsol and RPBE 3 to 4% too low. Over both H and heavier atoms, 45 isotope shifts were 4.6% off. Most of the measured lines were read in abstracts, reviews and tables, and no mode in a gap of the host's bands was among them.", "known_error": "In 95 defects in oxides, nitrides and other crystals with wide gaps, a cell of about twice this size changed local modes by 0.5% on average and 2.6% at most, but for one that relaxed otherwise. A 2×2×2 k-mesh changed those of about 120 defects by 0.2% on average and 3% at most. Harder PAW files at 950 eV changed 115 defects' modes by 0.5% on average and 7% at most. Moving every atom changed three defects' by at most 0.2%. A mode near a band's edge can count as local in one cell and not in another, and one can be missed if it's weakly localised, above all in a gap, or if it lies mostly on a displaced neighbour. Under 1,000 cm⁻¹ HSE06's values, which come from its forces, are now and then rough. ", "definitions": "A local mode here lies outside the perfect crystal's phonon bands (over 1% above their top, or in a gap and 2.5% clear of them), and has at least 30% of its kinetic energy on the light atoms and their neighbours. The defect's other atoms may have modes of their own, which are given apart, and only where they were calculated and lie over 2% above the bands. The point group is that of the atoms within about 3 Å of the defect, to 0.05 Å. Modes that it makes degenerate are given as one, at their mean, since the cell's shape and its k-points can split them, and can lower the point group too. Wavenumbers are harmonic unless they're called anharmonic, and are for each element's commonest isotope. Whether a mode shows in infrared absorption or Raman scattering isn't calculated. A light atom's force constants and own wavenumbers are with every other atom held, along its three principal axes, and aren't lines of a spectrum. Its quartiles are those of the wavenumbers among which its kinetic energy along that axis is shared once all atoms move. Inside the host's bands these are rough, since they rest mostly on the perfect crystal's force constants, and are no sharp lines. A small v is a vacancy.", "structure_in_r²SCAN": {"shape": "One B lies 0.51 Å from a 4-fold site of Al, with 3 N at 1.53 to 1.54 Å. One O lies on a 4-fold site of N, with 3 Al at 1.83 to 1.84 Å. Those two atoms are 2.67 Å apart.", "point_group": "Cs", "atoms_Å": {"B#1": "0.000 0.000 0.000", "O#2": "2.184 1.266 -0.871", "N#3": "0.340 0.196 1.481", "N#4": "0.346 -1.336 -0.668", "N#5": "-0.984 0.970 -0.669", "Al#6": "2.002 2.964 -0.203", "Al#7": "3.558 0.251 -0.204", "Al#8": "1.992 1.155 -2.700"}, "largest_force_left_eV/Å": 0.003}, "electrons_in_r²SCAN": {"net_spin_μB": 0, "least_gap_within_one_spin_at_the_k_point_eV": 5.4, "energies_of_other_net_spins_above_it_unrelaxed_eV": {"2 μB": 5.27}}, "top_of_the_host's_phonon_bands_in_r²SCAN": "898 cm⁻¹, from the force constants of a perfect cell of 160 sites. Those lack the long-range field of the longest longitudinal optical waves, which may lie higher, or in a gap. Without that field a gap among the optical bands can also close, and a mode in it then isn't listed.", "local_modes": [{"r²SCAN_wavenumber_cm⁻¹": 956, "degeneracy": 1, "lies": "6% above the host's phonon bands", "shares_of_its_kinetic_energy": {"B#1": 0.57, "N#4": 0.13, "N#5": 0.07, "N#3": 0.04}, "moves_for_a_longest_of_1": {"B#1": "-0.36 0.87 0.33", "O#2": "0.02 -0.05 -0.02", "N#3": "0.06 -0.20 -0.13", "N#4": "0.15 -0.35 -0.18", "N#5": "0.14 -0.27 0.00"}, "changes_of_bonds_with_those_moves": {"B#1–N#3": -0.5, "B#1–N#4": 1.4, "B#1–N#5": -0.89}, "direction_of_B#1's_move": "70° from the c axis", "isotopes_in_r²SCAN": [{"change": "¹⁰B in place of ¹¹B at B#1", "wavenumber_cm⁻¹": 984, "shift_cm⁻¹": 27.6}], "by_method_cm⁻¹": {"r²SCAN": 956, "HSE06": 983, "PBEsol": 971, "RPBE": 968, "r²SCAN in the larger cell": 962}, "methods'_range_as_%_of_their_mean": 2.8}, {"r²SCAN_wavenumber_cm⁻¹": 951, "degeneracy": 1, "lies": "6% above the host's phonon bands, but so near them that the longest longitudinal optical waves, which the cell lacks, may reach it", "shares_of_its_kinetic_energy": {"B#1": 0.57, "N#3": 0.11, "N#5": 0.09, "N#4": 0.03}, "moves_for_a_longest_of_1": {"B#1": "-0.44 0.15 -0.88", "N#3": "0.15 0.00 0.36", "N#4": "0.08 0.00 0.20", "N#5": "0.17 -0.15 0.27"}, "changes_of_bonds_with_those_moves": {"B#1–N#3": 1.32, "B#1–N#4": -0.22, "B#1–N#5": -1.09}, "direction_of_B#1's_move": "28° from the c axis", "isotopes_in_r²SCAN": [{"change": "¹⁰B in place of ¹¹B at B#1", "wavenumber_cm⁻¹": 979, "shift_cm⁻¹": 27.5}], "by_method_cm⁻¹": {"r²SCAN": 951, "HSE06": 977, "PBEsol": 963, "RPBE": 960, "r²SCAN in the larger cell": 958}, "methods'_range_as_%_of_their_mean": 2.7}], "light_atoms_in_r²SCAN": [{"atom": "B#1", "neighbours_Å": {"N#3": 1.533, "N#4": 1.533, "N#5": 1.535}, "principal_axes": [{"axis": "-0.35 0.87 0.35", "force_constant_eV/Å²": 26.7, "own_wavenumber_cm⁻¹": 812, "quartiles_cm⁻¹": [520, 960, 960]}, {"axis": "-0.46 0.17 -0.87", "force_constant_eV/Å²": 26.5, "own_wavenumber_cm⁻¹": 808, "quartiles_cm⁻¹": [510, 950, 950]}, {"axis": "0.82 0.47 -0.34", "force_constant_eV/Å²": 17.1, "own_wavenumber_cm⁻¹": 651, "quartiles_cm⁻¹": [500, 710, 770]}]}, {"atom": "O#2", "neighbours_Å": {"Al#6": 1.833, "Al#7": 1.834, "Al#8": 1.843}, "principal_axes": [{"axis": "-0.49 0.87 0.02", "force_constant_eV/Å²": 21.2, "own_wavenumber_cm⁻¹": 601, "quartiles_cm⁻¹": [570, 640, 650]}, {"axis": "-0.31 -0.15 -0.94", "force_constant_eV/Å²": 19.6, "own_wavenumber_cm⁻¹": 578, "quartiles_cm⁻¹": [550, 610, 640]}, {"axis": "0.81 0.47 -0.35", "force_constant_eV/Å²": 8.21, "own_wavenumber_cm⁻¹": 374, "quartiles_cm⁻¹": [290, 340, 410]}]}], "bonds_by_method_Å": {"mean from B#1 to N#3, N#4 and N#5": {"r²SCAN": 1.534, "HSE06": 1.529, "PBEsol": 1.529, "RPBE": 1.532, "r²SCAN in the larger cell": 1.532}, "mean from O#2 to Al#6, Al#7 and Al#8": {"r²SCAN": 1.837, "HSE06": 1.836, "PBEsol": 1.841, "RPBE": 1.845, "r²SCAN in the larger cell": 1.837}}, "host_crystal": {"primitive_cell_Å": ["3.1071 0.0000 0.0000", "-1.5536 2.6908 0.0000", "0.0000 0.0000 4.9789"], "supercell_matrices": {"72 sites": [[-3, -1, -1], [3, 1, -1], [0, -3, 1]]}}, "run_times": ["r²SCAN relaxation, force constants and local modes, in VASP, in the small cell (72 atoms): 4,490 s on 16 vCPUs (AMD EPYC).", "HSE06 relaxation and displacements, in VASP, in the small cell (72 atoms): 584 s on 16 vCPUs (AMD EPYC).", "PBEsol relaxation and displacements, in VASP, in the small cell (72 atoms): 127 s on 16 vCPUs (Intel Xeon).", "RPBE relaxation and displacements, in VASP, in the small cell (72 atoms): 262 s on 16 vCPUs (Intel Xeon).", "r²SCAN relaxation and displacements, in VASP, in the main cell (160 atoms): 2,570 s on 16 vCPUs (AMD EPYC).", "r²SCAN single point at another spin, in VASP, in the small cell (72 atoms): 80 s on 16 vCPUs (AMD EPYC)."]}